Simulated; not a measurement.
{"formula": "ScV4Mn5", "space_group": "P4/mmm", "property": "Bader charges", "method": {"name": "r²SCAN, with Bader's analysis of the density", "program": "our DFT code", "known_error": "In our tests on over 100 crystals, our DFT code's and VASP's mean charges of an element differed by 0.01 e in the median, and by about 0.3 e at most, in perchlorates, where our DFT code's match a calculation with all the electrons."}, "notes": ["Sites are numbered by element in the order of the structure's list, and are given only where an element's atoms differ by 0.05 e or more.", "A Bader charge is not an oxidation state: in a salt it's usually smaller, and in an alloy it also counts how the atoms share the space.", "Our own script averages the atoms' charges, and gives any maximum of the density on a bond between two like atoms of a non-metal or metalloid to those atoms.", "Electrons between the atoms, as in an electride, count as an atom's unless the density has a maximum there.", "The remaining notes are on the crystal's structure and ground state.", "r²SCAN can give a metal moments that are too large, or that the real one lacks, and can choose the wrong order.", "r²SCAN's large moments on V or Mn made several metals' volumes over 5% too large in our tests."], "values": {"mean_charges_e": {"Sc": 1.25, "V": 0.52, "Mn": -0.67}, "charges_of_unlike_sites_e": {"Mn1": -0.55, "Mn2": -0.88, "Mn3": -0.51}, "mean_basin_volumes_Å3": {"Sc": 12.8, "V": 12.2, "Mn": 16.9}}, "structure": {"cell": {"a": 3.043, "c": 15.765}, "sites": [["Sc", "1a", 0, 0, 0], ["V", "2g", 0, 0, 0.2146], ["V", "2g", 0, 0, 0.4056], ["Mn", "1d", 0.5, 0.5, 0.5], ["Mn", "2h", 0.5, 0.5, 0.1301], ["Mn", "2h", 0.5, 0.5, 0.3127]], "relaxed_in": "r²SCAN", "starting_structure": "a guess, made by putting other elements into a known structure and scaling its cell"}, "ground_state": {"method": "r²SCAN", "program": "our DFT code", "energy_above_hull_meV_per_atom": 25, "magnetic_order": "ferrimagnetic"}, "run_times": {"this_property": ["Our DFT code, r²SCAN single point with Bader charges (10 atoms, 576 k-points, spin-polarised): 82 s on 4 vCPUs (AMD EPYC)."]}}